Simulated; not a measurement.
{"property": "how strain changes a point defect's energies", "host": "zinc-blende AlAs", "formula": "AlAs", "defect": "Se on a site of As", "symbol": "Se_As", "method": "Plane-wave PAW DFT, in a supercell of 256 sites with one k-point away from Γ, Gaussian smearing of 0.01 eV and no symmetry, at 0 K and without vibrations, dispersion or spin–orbit coupling. Each charge starts from its own lowest site, structure and spin, which a search of many sites, rebonded shapes and random moves had found in r²SCAN and HSE06, without strain. HSE06 relaxed the atoms to 0.005 eV/Å without strain, and to 0.01 at each strain of the series. DD-r²SCAN and r²SCAN each moved the atoms again, without strain. Each method has its own lattice and elastic constants, and its cutoff's middle is 390 eV in HSE06, 450 eV in DD-r²SCAN and 450 eV in r²SCAN. DD-r²SCAN is a dielectric-dependent global hybrid on r²SCAN, whose 12.1% of exact exchange is the inverse of r²SCAN's optical permittivity. G₀W₀ gives only the slope of the host's gap, on r²SCAN's orbitals and lattice and among 6×6×6 k-points. Each relaxed cell was searched for lower electronic states. A strained one starts from the unstrained structure and magnetic order, so another form may come lower under strain. Dipoles come from the stress less the perfect supercell's, averaged over the defect's own symmetry. Charged formation energies have Kumagai and Oba's correction, with r²SCAN's static permittivity and its slope in the strain. Their dipoles take the band edge's own slope, in place of the program's estimated offset.", "known_error": "Against measurements, and as a share of their mean size, HSE06 missed the volumes of 12 dopants in Si, Ge, GaAs and diamond by 20% on average, the pressure shifts of 16 levels in Si, Ge, GaAs and InP by 19%, and the traceless dipoles of 6 defects in Si and diamond by 26%, with every clear sign right. Most of those levels' shifts are largely the band's own. No other host was checked, and so no oxide or nitride.", "definitions": "Strain and stress are positive in tension. The conventional cell's a lies along x and its b in the plane of x and y, and tensors are listed as xx, yy, zz, yz, xz and xy. The elastic dipole is minus the formation energy's slope in the strain, with the atoms' chemical potentials fixed. The relaxation volume is that energy's slope in the pressure, where 1 Å³ is 6.24 meV/GPa. It's the crystal's change of volume at a fixed number of sites. An atom's listed neighbours are only its nearest, and may leave out bonds that are over about a tenth longer. A charged defect's values depend on where its electrons go, and have the Fermi level tied to the valence band's top unless they name the conduction band. Where a strain splits either edge, dipoles and slopes take its mean, while the series takes the highest valence state and the lowest conduction one. Under biaxial strain the crystal is a film on the named plane with a free face, and under uniaxial stress a bar along the named direction with free sides, both by linear elasticity.", "notes": [], "host_crystal": {"space_group": "F-43m", "a_b_c_Å": {"HSE06": [5.683, 5.683, 5.683], "DD-r²SCAN": [5.668, 5.668, 5.668], "r²SCAN": [5.679, 5.679, 5.679]}, "volume_per_atom_Å3": {"HSE06": 22.94, "DD-r²SCAN": 22.76, "r²SCAN": 22.89}, "bulk_modulus_GPa": {"HSE06": 76, "DD-r²SCAN": 78, "r²SCAN": 76}, "elastic_constants_in_HSE06_GPa": {"C11": 116, "C12": 55, "C44": 57}, "band_gap_eV": {"HSE06": 2.09, "DD-r²SCAN": 2.34, "r²SCAN": 1.81}, "gap_under_pressure_meV_per_GPa": {"HSE06": -21.4, "DD-r²SCAN": -18.2, "r²SCAN": -19.6, "G₀W₀": -13.2}, "dipole_to_add_per_unit_charge_for_the_conduction_band_in_HSE06_eV": [-1.6, -1.6, -1.6, 0.0, 0.0, 0.0]}, "states": [{"charge": 1, "net_spin_μB": 0, "structure_in_HSE06": {"point_group_within_0.04_Å": "-43m", "in_words": "One Se has 4 Al at 2.56 Å, and lies on a site of As, which in the perfect crystal has 4 neighbours at a mean 2.46 Å.", "nearest_atoms_Å": ["Se 0.00 0.00 0.00", "Al -1.48 -1.48 1.48", "Al -1.48 1.48 -1.48", "Al 1.48 1.48 1.48", "Al 1.48 -1.48 -1.48"]}, "Bader_charges_and_volumes_in_HSE06": "Se -1.57 e and 36.7 Å³; the perfect host's Al +2.07 e and 7.4 Å³; the perfect host's As -2.07 e and 38.5 Å³", "elastic_dipole_eV": {"HSE06": [0.4, 0.4, 0.4, 0.0, 0.0, 0.0], "DD-r²SCAN": [0.4, 0.4, 0.4, 0.0, 0.0, 0.0], "r²SCAN": [0.5, 0.5, 0.5, 0.0, 0.0, 0.0]}, "relaxation_volume_Å3": {"HSE06": 0.9, "DD-r²SCAN": 0.8, "r²SCAN": 1.0}, "relaxation_volume_with_the_Fermi_level_at_the_conduction_band_Å3": {"HSE06": -2.5, "DD-r²SCAN": -2.1, "r²SCAN": -2.1}, "slopes_of_the_formation_energy": {"meV_per_%_of_biaxial_strain": {"(0 0 1)": {"HSE06": -4, "DD-r²SCAN": -4, "r²SCAN": -5}}, "meV_per_%_of_strain_under_uniaxial_stress": {"[1 1 0]": {"HSE06": -2, "DD-r²SCAN": -2, "r²SCAN": -3}}}}], "agreement_of_the_methods": "Each of the defect's volumes and slopes has 3 methods. Of the 2 that aren't close to zero, they agree on every sign, and their range is a median 20% of the largest size.", "series_in_HSE06": {"hydrostatic_pressure": {"volume_change_%": [-1.5, 0.0, 1.5], "pressure_GPa": [1.17, 0.0, -1.1], "band_gap_eV": [2.066, 2.091, 2.114], "charge_+1": {"change_in_formation_energy_meV": [7, 0, -6], "the_same_at_the_conduction_band_meV": [-18, 0, 17], "mean_distance_from_Se_to_its_4_nearest_Al_Å": [2.539, 2.555, 2.572]}}, "biaxial_strain_on_(0 0 1)": {"strain_%": [-2.0, -1.0, 0.0, 1.0, 2.0], "stress_GPa": [-2.53, -1.23, 0.0, 1.15, 2.24], "volume_change_per_unit_strain": 1.05, "band_gap_eV": [1.918, 2.006, 2.091, 1.98, 1.877], "rise_of_the_valence_top_beyond_its_mean_slope_meV": [76, 36, 0, 65, 129], "what_spin–orbit_coupling_would_add_to_that_rise_meV": [1, 0, 0, -27, -43], "charge_+1": {"change_in_formation_energy_meV": [80, 39, 0, 59, 114], "the_same_at_the_conduction_band_meV": [-93, -46, 0, -52, -100], "mean_distance_from_Se_to_its_4_nearest_Al_Å": [2.535, 2.545, 2.555, 2.566, 2.577]}}, "uniaxial_stress_along_[1 1 0]": {"strain_%": [-1.0, 0.0, 1.0], "stress_GPa": [-1.19, 0.0, 1.14], "volume_change_per_unit_strain": 0.51, "band_gap_eV": [2.005, 2.091, 2.03], "rise_of_the_valence_top_beyond_its_mean_slope_meV": [62, 0, 31], "what_spin–orbit_coupling_would_add_to_that_rise_meV": [-25, 0, -3], "charge_+1": {"change_in_formation_energy_meV": [63, 0, 28], "the_same_at_the_conduction_band_meV": [-23, 0, -33], "mean_distance_from_Se_to_its_4_nearest_Al_Å": [2.55, 2.555, 2.561]}}}, "run_times": ["HSE06 relaxation and search for lower states of the perfect supercell, in the DFT code (256 atoms): 62 s on one H200.", "HSE06 relaxation and search for lower states, in the DFT code (256 atoms): 74 s on one H100.", "HSE06 relaxations and searches for lower states under strain of the perfect supercell, in the DFT code, 2 runs (256 atoms): 112 to 215 s each on one H200.", "HSE06 relaxations and searches for lower states under strain of the perfect supercell, in the DFT code (256 atoms): 128 s on one H100.", "HSE06 relaxations and searches for lower states under strain, in the DFT code (256 atoms): 511 s on one H100.", "DD-r²SCAN relaxation and search for lower states of the perfect supercell, in the DFT code (256 atoms): 93 s on one H100.", "DD-r²SCAN relaxation and search for lower states, in the DFT code (256 atoms): 97 s on one H100.", "r²SCAN relaxation and search for lower states of the perfect supercell, in the DFT code (256 atoms): 180 s on 32 vCPUs (AMD EPYC).", "r²SCAN relaxation and search for lower states, in the DFT code (256 atoms): 376 s on 32 vCPUs (AMD EPYC 9755)."]}